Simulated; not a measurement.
{"series": "Reactions with AlCl3 in the gas: exchange of ligands, by its Al–Cl, at a precursor's MeCp", "what_changes": "the precursor, which may be a fragment of one or the product of its earlier exchanges, and may never have been made", "about": "These values are gathered from the members' own records, and the series may have further members that aren't given here. A pair of members is compared in the methods that have both. The methods disagree on it if two put it in opposite orders, each by more than any stated margin, and it's otherwise too close to tell if one is within that margin. Signs are counted likewise. A percentage is null where the mean size is within the margin. Agreement between methods doesn't show that they're right.", "quantities": [{"quantity": "the reaction's enthalpy at 298 K, in kJ/mol", "methods_and_checks": ["Single points in def2-TZVPD in PySCF, on ωB97X-D3(BJ) structures (or in a few cases ωB97X-V's) that the learned potential OrbMol-v2 proposed, with harmonic thermal terms. Each is one reaction of free molecules in the gas, which was listed by rule, and the pair may react faster in another way. Against measurements on small molecules, ωB97M-V missed three of our five marks. Its reaction enthalpies are off by 7 kJ/mol on average (8%) in 27 cases with no transition metal, which passed, and by 20 (24%) in 14 with one, which missed. Its 16 rates of abstraction are off threefold on average, which passed. Its 12 other rates are off twentyfold, and their changes between like cases by 106%, which missed. The worst are its only two of transition metals: Ti(NMe2)4 with NH3 is ten million times too slow, for no known reason, and Fe(CO)4 with H2, which changes spin, 20,000 times too fast. Its 20 activation energies are off by 7 kJ/mol (42%), which missed. In that order CCSD(T), which lacks that Ti case, is off by 6%, 16%, elevenfold, eightfold and 21%. Four more cases have no calculated rate. Nearly all the rates are of silanes and germanes, and none is of Mo, W, Ru, Rh or Ir, nor of an exchange between centres, a silylation, an addition to an oxo or a transfer of O."], "members": [{"member": "Ir(MeCp)(chd) + AlCl3 → Ir(chd)Cl + Al(MeCp)Cl2 (MeCp is methylcyclopentadienyl, C6H7) (chd is 1,3-cyclohexadiene, C6H8)", "ωB97M-V": 157.3, "PW6B95-D3(BJ)": 139.4, "PBE0-D3(BJ)": 144.1, "r²SCAN-D4": 136.0}, {"member": "Ir(MeCp)(cod) + AlCl3 → Ir(cod)Cl + Al(MeCp)Cl2 (MeCp is methylcyclopentadienyl, C6H7) (cod is 1,5-cyclooctadiene, C8H12)", "note": "Its own record has doubts.", "ωB97M-V": 160.3, "PW6B95-D3(BJ)": 139.3, "PBE0-D3(BJ)": 144.0, "r²SCAN-D4": 137.9}, {"member": "Pt(MeCp)(CH3)3 + AlCl3 → Pt(CH3)3Cl + Al(MeCp)Cl2 (MeCp is methylcyclopentadienyl, C6H7)", "note": "Its own record has doubts.", "ωB97M-V": 98.9, "PW6B95-D3(BJ)": 84.0, "PBE0-D3(BJ)": 85.5, "r²SCAN-D4": 83.5}, {"member": "Rh(MeCp)(chd) + AlCl3 → Rh(chd)Cl + Al(MeCp)Cl2 (MeCp is methylcyclopentadienyl, C6H7) (chd is 1,3-cyclohexadiene, C6H8)", "note": "Its own record has doubts.", "ωB97M-V": 138.6, "PW6B95-D3(BJ)": 125.1, "PBE0-D3(BJ)": 128.2, "r²SCAN-D4": 131.0}, {"member": "Ru(MeCp)2 + AlCl3 → Ru(MeCp)Cl + Al(MeCp)Cl2 (MeCp is methylcyclopentadienyl, C6H7)", "ωB97M-V": 241.1, "PW6B95-D3(BJ)": 229.6, "PBE0-D3(BJ)": 232.7, "r²SCAN-D4": 229.8}, {"member": "Sc(MeCp)3 + AlCl3 → Sc(MeCp)2Cl + Al(MeCp)Cl2 (MeCp is methylcyclopentadienyl, C6H7)", "note": "Its own record has doubts.", "ωB97M-V": -56.7, "PW6B95-D3(BJ)": -53.3, "PBE0-D3(BJ)": -63.8, "r²SCAN-D4": -57.9}], "agreement": {"margin": 4.0, "all methods": {"on_each_member's_sign": {"agree": 6, "disagree": 0}, "on_each_pair's_order": {"agree": 14, "disagree": 0, "too_close_to_tell": 1}}, "PW6B95-D3(BJ) against ωB97M-V": {"on_each_member's_sign": {"agree": 6, "disagree": 0}, "on_each_pair's_order": {"agree": 14, "disagree": 0, "too_close_to_tell": 1}, "mean_difference": -12.6, "mean_absolute_difference_as_percent_of_the_mean_size": 9.6, "mean_absolute_difference_in_changes_between_members_as_percent_of_their_mean_size": 8.4}, "PBE0-D3(BJ) against ωB97M-V": {"on_each_member's_sign": {"agree": 6, "disagree": 0}, "on_each_pair's_order": {"agree": 14, "disagree": 0, "too_close_to_tell": 1}, "mean_difference": -11.5, "mean_absolute_difference_as_percent_of_the_mean_size": 8.1, "mean_absolute_difference_in_changes_between_members_as_percent_of_their_mean_size": 3.8}, "r²SCAN-D4 against ωB97M-V": {"on_each_member's_sign": {"agree": 6, "disagree": 0}, "on_each_pair's_order": {"agree": 14, "disagree": 0, "too_close_to_tell": 1}, "mean_difference": -13.2, "mean_absolute_difference_as_percent_of_the_mean_size": 9.3, "mean_absolute_difference_in_changes_between_members_as_percent_of_their_mean_size": 8.9}}}, {"quantity": "the enthalpy of the fastest path's highest saddle over the free reactants at 298 K, in kJ/mol", "methods_and_checks": ["Single points in def2-TZVPD in PySCF, on ωB97X-D3(BJ) structures (or in a few cases ωB97X-V's) that the learned potential OrbMol-v2 proposed, with harmonic thermal terms. Each is one reaction of free molecules in the gas, which was listed by rule, and the pair may react faster in another way. Against measurements on small molecules, ωB97M-V missed three of our five marks. Its reaction enthalpies are off by 7 kJ/mol on average (8%) in 27 cases with no transition metal, which passed, and by 20 (24%) in 14 with one, which missed. Its 16 rates of abstraction are off threefold on average, which passed. Its 12 other rates are off twentyfold, and their changes between like cases by 106%, which missed. The worst are its only two of transition metals: Ti(NMe2)4 with NH3 is ten million times too slow, for no known reason, and Fe(CO)4 with H2, which changes spin, 20,000 times too fast. Its 20 activation energies are off by 7 kJ/mol (42%), which missed. In that order CCSD(T), which lacks that Ti case, is off by 6%, 16%, elevenfold, eightfold and 21%. Four more cases have no calculated rate. Nearly all the rates are of silanes and germanes, and none is of Mo, W, Ru, Rh or Ir, nor of an exchange between centres, a silylation, an addition to an oxo or a transfer of O."], "members": [{"member": "Ir(MeCp)(chd) + AlCl3 → Ir(chd)Cl + Al(MeCp)Cl2 (MeCp is methylcyclopentadienyl, C6H7) (chd is 1,3-cyclohexadiene, C6H8)", "ωB97M-V": 15.5, "PW6B95-D3(BJ)": 3.3, "PBE0-D3(BJ)": 6.7, "r²SCAN-D4": 2.2}, {"member": "Pt(MeCp)(CH3)3 + AlCl3 → Pt(CH3)3Cl + Al(MeCp)Cl2 (MeCp is methylcyclopentadienyl, C6H7)", "note": "Its own record has doubts.", "ωB97M-V": -23.7, "PW6B95-D3(BJ)": -33.3, "PBE0-D3(BJ)": -32.1, "r²SCAN-D4": -34.7}, {"member": "Rh(MeCp)(chd) + AlCl3 → Rh(chd)Cl + Al(MeCp)Cl2 (MeCp is methylcyclopentadienyl, C6H7) (chd is 1,3-cyclohexadiene, C6H8)", "note": "Its own record has doubts.", "ωB97M-V": -18.8, "PW6B95-D3(BJ)": -22.6, "PBE0-D3(BJ)": -23.8, "r²SCAN-D4": -24.1}, {"member": "Ru(MeCp)2 + AlCl3 → Ru(MeCp)Cl + Al(MeCp)Cl2 (MeCp is methylcyclopentadienyl, C6H7)", "ωB97M-V": 48.2, "PW6B95-D3(BJ)": 42.0, "PBE0-D3(BJ)": 41.4, "r²SCAN-D4": 36.8}, {"member": "Sc(MeCp)3 + AlCl3 → Sc(MeCp)2Cl + Al(MeCp)Cl2 (MeCp is methylcyclopentadienyl, C6H7)", "note": "Its own record has doubts.", "ωB97M-V": -83.7, "PW6B95-D3(BJ)": -77.1, "PBE0-D3(BJ)": -97.6, "r²SCAN-D4": -91.7}], "agreement": {"margin": 4.0, "all methods": {"on_each_member's_sign": {"agree": 4, "disagree": 0, "too_close_to_tell": 1}, "on_each_pair's_order": {"agree": 10, "disagree": 0}}, "PW6B95-D3(BJ) against ωB97M-V": {"on_each_member's_sign": {"agree": 4, "disagree": 0, "too_close_to_tell": 1}, "on_each_pair's_order": {"agree": 10, "disagree": 0}, "mean_difference": -5.04, "mean_absolute_difference_as_percent_of_the_mean_size": 20.2, "mean_absolute_difference_in_changes_between_members_as_percent_of_their_mean_size": 14.3}, "PBE0-D3(BJ) against ωB97M-V": {"on_each_member's_sign": {"agree": 5, "disagree": 0}, "on_each_pair's_order": {"agree": 10, "disagree": 0}, "mean_difference": -8.58, "mean_absolute_difference_as_percent_of_the_mean_size": 22.6, "mean_absolute_difference_in_changes_between_members_as_percent_of_their_mean_size": 6.5}, "r²SCAN-D4 against ωB97M-V": {"on_each_member's_sign": {"agree": 4, "disagree": 0, "too_close_to_tell": 1}, "on_each_pair's_order": {"agree": 10, "disagree": 0}, "mean_difference": -9.8, "mean_absolute_difference_as_percent_of_the_mean_size": 25.8, "mean_absolute_difference_in_changes_between_members_as_percent_of_their_mean_size": 6.4}}}]}